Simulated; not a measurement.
{"series": "Adsorption of chlorinating gases on fluorinated rutile SnO₂(110), with 4.7 terminal F and 4.7 bridging F per nm²", "what_changes": "the gas", "about": "These values are gathered from the members' own records, and the series may have further members that aren't given here. A pair of members is compared in the methods that have both. The methods disagree on it if two put it in opposite orders, each by more than any stated margin, and it's otherwise too close to tell if one is within that margin. Signs are counted likewise. A percentage is null where the mean size is within the margin. Agreement between methods doesn't show that they're right.", "quantities": [{"quantity": "adsorption energy, in eV", "methods_and_checks": ["Plane-wave PAW DFT, with one adsorbate in a periodic slab's cell. A learned potential proposed the poses, r²SCAN+rVV10 relaxed the best, and the other functionals took its lowest structure, which they relaxed again on metals and left as it was elsewhere, so another form may be lower in them. Each value is for the lowest structure found in which the adsorbate stays whole, counted from the clean slab and the free adsorbate, and is negative for binding. A member that reacted in every start, or in effect in its lowest structure, is missing. Reactions weren't searched for and no barrier was calculated, so a member with no remark on a lower product may be only metastable too. Members can also differ in their cell, as each one's coverage shows, and unlike surfaces in their slab's thickness and in how fully they're ended."], "members": [{"member": "HCl", "note": "0.8 per nm²; hydrogen-bonded; its class is unchecked against measurements", "r²SCAN+rVV10": -0.34, "rev-vdW-DF2": -0.28, "RPBE-D3": -0.26, "HSE06-D3": -0.33, "ωB97M-V": -0.31}, {"member": "Cl2", "note": "0.8 per nm²; no bond to the surface; its class is unchecked against measurements; its own record has a doubt", "r²SCAN+rVV10": -0.35, "rev-vdW-DF2": -0.27, "RPBE-D3": -0.24, "HSE06-D3": -0.34}, {"member": "BCl3", "note": "0.8 per nm²; no bond to the surface; the search also met a lower product of a reaction, at -1.23 eV in r²SCAN+rVV10; its class is unchecked against measurements", "r²SCAN+rVV10": -0.42, "rev-vdW-DF2": -0.31, "RPBE-D3": -0.28, "HSE06-D3": -0.44, "ωB97M-V": -0.43}], "agreement": {"margin": 0.05, "all methods": {"on_each_member's_sign": {"agree": 3, "disagree": 0}, "on_each_pair's_order": {"agree": 0, "disagree": 0, "too_close_to_tell": 3}}, "rev-vdW-DF2 against r²SCAN+rVV10": {"on_each_member's_sign": {"agree": 3, "disagree": 0}, "on_each_pair's_order": {"agree": 0, "disagree": 0, "too_close_to_tell": 3}, "mean_difference": 0.0833, "mean_absolute_difference_as_percent_of_the_mean_size": 22.5, "mean_absolute_difference_in_changes_between_members_as_percent_of_their_mean_size": 62.5}, "RPBE-D3 against r²SCAN+rVV10": {"on_each_member's_sign": {"agree": 3, "disagree": 0}, "on_each_pair's_order": {"agree": 0, "disagree": 0, "too_close_to_tell": 3}, "mean_difference": 0.11, "mean_absolute_difference_as_percent_of_the_mean_size": 29.7, "mean_absolute_difference_in_changes_between_members_as_percent_of_their_mean_size": 75.0}, "HSE06-D3 against r²SCAN+rVV10": {"on_each_member's_sign": {"agree": 3, "disagree": 0}, "on_each_pair's_order": {"agree": 2, "disagree": 0, "too_close_to_tell": 1}, "mean_difference": 0.0, "mean_absolute_difference_as_percent_of_the_mean_size": 3.6, "mean_absolute_difference_in_changes_between_members_as_percent_of_their_mean_size": 37.5}, "ωB97M-V against r²SCAN+rVV10": {"on_each_member's_sign": {"agree": 2, "disagree": 0}, "on_each_pair's_order": {"agree": 1, "disagree": 0}, "mean_difference": 0.01, "mean_absolute_difference_as_percent_of_the_mean_size": 5.3, "mean_absolute_difference_in_changes_between_members_as_percent_of_their_mean_size": 50.0}}}]}